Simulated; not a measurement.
{"property": "local vibrational modes of a defect", "host": "SiGe, ordered as zinc blende (the real alloy is random)", "formula": "SiGe", "defect": "an interstitial O", "symbol": "O_i", "charge": "0", "space_group_of_the_host": "F-43m", "series": ["Local modes of an interstitial atom in SiGe, ordered as zinc blende (the real alloy is random)", "Local modes of O_i in SiGe, ordered as zinc blende (the real alloy is random), by charge", "Local modes of O_i(0) across hosts"], "method": "Every value is calculated by DFT, and not measured, in the plane-wave PAW program VASP 6.6.1, and is in the meta-GGA r²SCAN unless it's under another method's name. The cell has 64 sites, on the lattice of r²SCAN in our DFT code, with a shifted 2×2×2 k-mesh, a cutoff of 500 eV and the PAW files Ge_d, O_GW_new and Si. Each run began with a rough one in PBEsol. The form and spin that it starts from were the lowest at this charge in HSE06, in a search of many sites, shapes and spins in our DFT code, on an earlier build, in which this charge is stable for some Fermi levels. That leaves out states whose carrier spreads into the host's bands. Such a search misses a lower form in about 4% of cases. r²SCAN relaxed that start, and moved the light atom (O#1) by ±0.02 Å along three axes. The other force constants began as the perfect supercell's in r²SCAN, with guessed springs for new bonds. Those that a local mode needs were then calculated, by further moves along it, until at least 95% of it lay along calculated moves. That analysis is by our own code. To compare methods, r²SCAN, the screened hybrid HSE06 and the GGAs PBEsol and RPBE were each set to relax the defect in a cell of 64 sites with one k-point, and to move it there along the highest of those modes, up to three (only the highest of a degenerate set), allowing for a small change in their shape. All keep that one lattice. Each method's own would change its values. There is no dispersion term, spin–orbit coupling, temperature or zero-point expansion of the lattice.", "lab_check": "For modes of heavier atoms, r²SCAN passed a check against 45 measured lines in semiconductors, with none in an oxide. It found no mode for one. Its harmonic values of the rest were 2.0% off on average and 9% at worst, and its changes between defects in one host were 8% off, with the right sign in 269 of the 270 that were over 3%. HSE06 was about 2% off, and PBEsol and RPBE 3 to 4% too low. Over both H and heavier atoms, 45 isotope shifts were 4.6% off. Most of the measured lines were read in abstracts, reviews and tables, and no mode in a gap of the host's bands was among them.", "known_error": "No larger cell was tried in this host. In silicon, a cell of this size with this k-mesh mostly gave wavenumbers up to 3% lower than one of 216 sites, and another structure for H beside Pt or Ag. Harder PAW files at 950 eV changed 115 defects' modes by 0.5% on average and 7% at most. Moving every atom changed three defects' by at most 0.2%. A mode near a band's edge can count as local in one cell and not in another, and one can be missed if it's weakly localised, above all in a gap, or if it lies mostly on a displaced neighbour. Under 1,000 cm⁻¹ HSE06's values, which come from its forces, are now and then rough. ", "definitions": "A local mode here lies outside the perfect crystal's phonon bands (over 1% above their top, or in a gap and 2.5% clear of them), and has at least 30% of its kinetic energy on the light atoms and their neighbours. The defect's other atoms may have modes of their own, which are given apart, and only where they were calculated and lie over 2% above the bands. The point group is that of the atoms within about 3 Å of the defect, to 0.05 Å. Modes that it makes degenerate are given as one, at their mean, since the cell's shape and its k-points can split them, and can lower the point group too. Wavenumbers are harmonic unless they're called anharmonic, and are for each element's commonest isotope. Whether a mode shows in infrared absorption or Raman scattering isn't calculated. A light atom's force constants and own wavenumbers are with every other atom held, along its three principal axes, and aren't lines of a spectrum. Its quartiles are those of the wavenumbers among which its kinetic energy along that axis is shared once all atoms move. Inside the host's bands these are rough, since they rest mostly on the perfect crystal's force constants, and are no sharp lines. A small v is a vacancy.", "notes": ["The perfect host's force constants were calculated with the PAW file Ge_d_GW in place of Ge_d."], "structure_in_r²SCAN": {"shape": "One O lies between the sites, with 1 Si at 1.61 Å and 1 Ge at 1.79 Å. Of the host's other atoms, these have drawn apart: Ge–Si from 2.40 to 3.24 Å.", "point_group": "Cs", "atoms_Å": {"O#1": "0.000 0.000 0.000", "Si#2": "1.282 0.696 0.675", "Ge#3": "-0.543 -1.193 -1.215"}, "largest_force_left_eV/Å": 0.009}, "electrons_in_r²SCAN": {"net_spin_μB": 0, "least_gap_within_one_spin_at_the_k_point_eV": 1.31, "energies_of_other_net_spins_above_it_unrelaxed_with_64_sites_and_one_k_point_eV": {"2 μB": 1.36}}, "top_of_the_host's_phonon_bands_in_r²SCAN": "416 cm⁻¹, from the force constants of a perfect cell of 216 sites.", "local_modes": [{"r²SCAN_wavenumber_cm⁻¹": 1029, "degeneracy": 1, "lies": "148% above the host's phonon bands", "motion": "It mainly stretches Si#2–O#1.", "shares_of_its_kinetic_energy": {"O#1": 0.78, "Si#2": 0.21}, "moves_for_a_longest_of_1": {"O#1": "-0.65 -0.54 -0.53", "Si#2": "0.31 0.17 0.17", "Ge#3": "0.02 0.04 0.04"}, "changes_of_bonds_with_those_moves": {"O#1–Si#2": 1.37, "O#1–Ge#3": -0.98}, "direction_of_O#1's_move": "5° from a ⟨111⟩ direction", "isotopes_in_r²SCAN": [{"change": "¹⁸O in place of ¹⁶O at O#1", "wavenumber_cm⁻¹": 984, "shift_cm⁻¹": -45.4}, {"change": "³⁰Si in place of ²⁸Si at Si#2", "wavenumber_cm⁻¹": 1022, "shift_cm⁻¹": -7.1}], "by_method_with_64_sites_and_one_k_point_cm⁻¹": {"r²SCAN": 1028, "HSE06": 1045, "PBEsol": 973, "RPBE": 967}, "methods'_range_as_%_of_their_mean": 7.8}, {"r²SCAN_wavenumber_cm⁻¹": 504, "degeneracy": 1, "lies": "21% above the host's phonon bands", "shares_of_its_kinetic_energy": {"Si#2": 0.47, "O#1": 0.3, "Ge#3": 0.2}, "moves_for_a_longest_of_1": {"O#1": "-0.29 0.66 0.69", "Si#2": "0.86 0.30 0.28", "Ge#3": "-0.09 -0.25 -0.26"}, "changes_of_bonds_with_those_moves": {"O#1–Si#2": 0.59, "O#1–Ge#3": 1.2}, "direction_of_O#1's_move": "17° from a ⟨110⟩ direction", "isotopes_in_r²SCAN": [{"change": "¹⁸O in place of ¹⁶O at O#1", "wavenumber_cm⁻¹": 496, "shift_cm⁻¹": -8.6}, {"change": "³⁰Si in place of ²⁸Si at Si#2", "wavenumber_cm⁻¹": 496, "shift_cm⁻¹": -8.0}], "by_method_with_64_sites_and_one_k_point_cm⁻¹": {"r²SCAN": 498, "HSE06": 503, "PBEsol": 482, "RPBE": 478}, "methods'_range_as_%_of_their_mean": 5.0}], "light_atoms_in_r²SCAN": [{"atom": "O#1", "neighbours_Å": {"Si#2": 1.608, "Ge#3": 1.787}, "angle_between_them_°": 145, "principal_axes": [{"axis": "-0.63 -0.55 -0.55", "force_constant_eV/Å²": 50.1, "own_wavenumber_cm⁻¹": 923, "quartiles_cm⁻¹": [1030, 1030, 1030]}, {"axis": "-0.78 0.42 0.46", "force_constant_eV/Å²": 5.2, "own_wavenumber_cm⁻¹": 297, "quartiles_cm⁻¹": [180, 230, 250]}, {"axis": "0.02 -0.72 0.70", "force_constant_eV/Å²": 0.92, "own_wavenumber_cm⁻¹": 125, "quartiles_cm⁻¹": [20, 140, 160]}]}], "bonds_by_method_with_64_sites_and_one_k_point_Å": {"O#1–Si#2": {"r²SCAN": 1.607, "HSE06": 1.604, "PBEsol": 1.624, "RPBE": 1.627}}, "host_crystal": {"primitive_cell_Å": ["2.7734 -2.7734 0.0000", "-2.7734 0.0000 -2.7734", "2.7734 2.7734 0.0000"], "supercell_matrices": {"64 sites": [[2, 4, 2], [2, 0, 2], [2, 0, -2]]}}, "run_times": ["r²SCAN relaxation, force constants and local modes, in VASP, in the small cell, on a 2×2×2 k-mesh (65 atoms): 4,076 s on 32 vCPUs (AMD EPYC).", "r²SCAN relaxation and displacements, in VASP, in the small cell (65 atoms): 1,145 s on 16 vCPUs (AMD EPYC).", "HSE06 relaxation and displacements, in VASP, in the small cell (65 atoms): 1,727 s on 32 vCPUs (AMD EPYC).", "PBEsol relaxation and displacements, in VASP, in the small cell (65 atoms): 606 s on 16 vCPUs (AMD EPYC).", "RPBE relaxation and displacements, in VASP, in the small cell (65 atoms): 466 s on 16 vCPUs (Intel Xeon).", "r²SCAN single point at another spin, in VASP, in the small cell (65 atoms): 154 s on 16 vCPUs (AMD EPYC)."]}